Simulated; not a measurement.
{"film": "amorphous In–Ga–Zn oxide (In:Ga:Zn = 3:2:1)", "defect": "an added O₂ molecule", "series": "O₂ molecules in amorphous In–Ga–Zn oxide (In:Ga:Zn = 3:2:1), from site to site", "method": "Plane-wave PAW DFT in our DFT code, at the one k-point (¼, ¼, ¼) and at the film's own fixed lattice. r²SCAN found the structures, with the middle of a smooth cutoff at 330 eV in the searches and then at 540 eV. HSE06, DD-PBE0 and HISS are single points at those structures, at 510 eV. DD-PBE0 has 1/ε∞ = 0.267 of exact exchange, by the film's calculated ε∞, and HISS is a double range-separated hybrid. An even number of electrons was relaxed without spin, and then tested for a lower magnetic state in r²SCAN, but not in the hybrids. \"HSE06, relaxed\" is no single point, but has each structure converged again in HSE06. At each charge DFT relaxed starting structures about the site. Where a first round of those gave a form of the wanted sort, with an even number of electrons, a learned potential proposed more. The lowest form of that sort was taken, which needn't be the lowest in the cell. Where hops were searched, it then settled, step by step, into any lower minimum that it reaches with its charge kept, either over less than 0.2 eV or, if that minimum is no hop away, by a way no higher than its lowest hop. The film wasn't annealed about it. The two added O stay bonded: as a molecule at 0, a superoxide at −1 and a peroxide at −2. Unlike other even forms, the molecule was relaxed with spin, as a triplet, and has to keep at least 1.4 of its spin of 2 on its own atoms. Two separate added O may lie lower, and so may the charge −4, as two oxide ions. The first starts lay within about 3.5 Å of the chosen O, and were followed wherever they relaxed to. No dispersion correction was added, which would lower a molecule's energy in the film. Its turning and rattling are treated as harmonic vibrations, which is crude in a wide void. A hop moves the defect by over 1.5 Å, or changes which anions are bonded to each other. It keeps its charge all the way, and in r²SCAN has a barrier back of at least 0.15 eV. Ways on which the charge leaves for a band weren't aimed at, and don't count. A hop may only cross the void that it's in, and leaving that can take several times as much, so the lowest doesn't show how mobile it is. It starts beside its cell's widest void, so the barriers to leaving that are probably higher than those between narrower places. Only the triplet's moves to other voids were aimed at, and at most sites only to those in which the molecule has at least 1.6 of its spin. That shuts out narrow voids, and any where it shares its spin with the film's O. A way counts if it keeps 1.4 at every minimum, though it may have less at a saddle. Splitting, or bonding to the film's O as a singlet, may be easier. A hop's barrier is r²SCAN's highest saddle over the start, with no zero-point energy or correction for images. Where it has several, those within 0.1 eV of that one were tested too, and some lower ones, as where its prefactor is large. Its rate adds the waiting time over any of them that lengthens the wait by a quarter or more in some method. An untested one may still be the slowest. A rate is along that one way, and counts no time in any minimum but the start. A hop's end may fall further. A single hop may be undone, so these aren't the activation energies of diffusion. Climbing-image nudged elastic bands (NEBs) ran towards the likeliest neighbouring minima. A saddle was sought at each hump, and any that converged was relaxed down both sides, until saddles, or NEBs with no hump, joined the two ends, or a few rounds had run. The lowest hops found are given, with each sort of end in turn. Rates are from harmonic transition-state theory with quantum modes and no thermal expansion, times Skodje and Truhlar's tunnelling factor for a parabolic barrier. A prefactor is one saddle's rate divided by exp(−barrier/kT), so it includes the zero-point energy, which the barrier leaves out. Every method's rate has r²SCAN's prefactor, in which any other mode within 15 cm⁻¹ of zero counts as 15. The modes are the whole cell's, at the lower cutoff. Structures and charges are r²SCAN's. A way that was still unjoined after a few rounds of NEBs was dropped, unless those put it under every joined hop, in which case more were run. In, Ga and Zn count as bonded to O, F or N within 2.65, 2.35 and 2.5 Å, and to Cl within 0.35 more. Two anions are bonded within 2.1 Å, or 2.3 with Cl. A metal's count of O leaves out an added O₂. Its bond to O is broken or made if it passes that length by 0.15 Å on both sides.", "film's_making": "The film is modelled by 8 cubic, periodic and stoichiometric cells of 174 atoms, with no surface and no hydrogen of their own. A learned potential cooled each from a melt, at 10 K/ps from 1,900 to 700 K, at no pressure. r²SCAN relaxed the cells to zero pressure, though a cube keeps a shear stress of about 1 GPa, and aged them: it put a vacancy (neutral, and +2) or a proton at each O, or a hydride beside each metal atom, relaxed, undid that and relaxed again, and kept any form that was over 0.04 eV lower with no O–O or metal–metal bond. A wider search can still find lower ones. A sputtered or ALD film isn't made so, and its structure may differ.", "known_errors": "At 14 sites of seven such defects in two compositions, r²SCAN's search was repeated with about twice the starts and paths. Two, of F and Cl in an O's place, found lower starts and hadn't ended. Of the others' 14 lowest barriers, eight stayed within 0.05 eV, and six fell, by 3 to 23%, so a lower hop is often missed. Converged again in cells four times as large, in r²SCAN at the lower cutoff, 13 barriers moved by 0.06 eV (root mean square; 4% of their mean), and one of them by about 20%. Another, which moves 26 atoms, didn't converge there. At the same structures, 94 r²SCAN barriers, none of them O₂'s, differed in VASP by 0.05 eV (root mean square; 4% of their mean), and the oxide ion's by 9%. Against the RPA at the same structures, 131 barriers of F, Cl, N₂ and the oxide ion differed by 8% in r²SCAN, 4% in HSE06, 5% in DD-PBE0 and 14% in HISS (root mean squares, over their mean of 1.3 eV). These defects' prefactors weren't tested, and nor was the harmonic approximation.", "lab_check": "We know of no measured barrier or rate that is surely this defect's, so these values are unchecked.", "cell": {"atoms": "In36 Ga24 Zn12 O102", "side_Å": 12.98, "film's_density_g/cm³": 6.15}, "site": "cell 5, site 151, an O that was chosen beside its cell's widest void", "charges": [{"charge": "0", "start": {"it_is": "a triplet O₂ molecule", "bonds": ["O–O at 1.226 Å"], "its_anions": [{"atom": "O", "its_metals_(and_how_many_O_each_has)": "none", "Bader_charge_e": -0.07, "spin": 0.9}, {"atom": "O", "its_metals_(and_how_many_O_each_has)": "In at 2.39 Å (5 O)", "Bader_charge_e": -0.14, "spin": 0.82}]}, "other_charges'_lowest_forms,_with_electrons_at_the_conduction_edge": {"−1": {"away_Å": 6.7, "over_this_start,_with_that_move_but_no_barrier_eV": {"r²SCAN": -0.58, "HSE06": -0.92, "DD-PBE0": -1.31, "HISS": -1.57, "HSE06, relaxed": -0.95}}, "−2": {"away_Å": 6.5, "over_this_start,_with_that_move_but_no_barrier_eV": {"r²SCAN": -1.01, "HSE06": -1.58, "DD-PBE0": -2.35, "HISS": -2.76, "HSE06, relaxed": -1.63}}}, "search": "12 relaxations at neighbouring places, 9 NEBs and 6 saddles, some of which may be the same", "hops": [{"hop": "O₂ moves to another place", "its_move_Å": 5.24, "saddles_on_the_way": 1, "film's_change": {"furthest_move": "O by 5.40 Å", "move_over_0.5_Å": "2 O", "bonds_made": "1 Zn–O"}, "saddle": {"its_unstable_mode_moves_most": "O", "bonds": ["O–O at 1.225 Å"], "its_anions": [{"atom": "O", "its_metals_(and_how_many_O_each_has)": "none", "Bader_charge_e": -0.08, "spin": 0.91}, {"atom": "O", "its_metals_(and_how_many_O_each_has)": "Zn at 2.42 Å (4 O)", "Bader_charge_e": -0.13, "spin": 0.81}], "atoms_within_3.5_Å_of_the_moving_O_xyz": "O 0.00 0.00 0.00; O -0.71 0.41 -0.91; O -1.92 -0.78 1.23; O 1.92 -0.81 -1.47; O 1.03 2.29 -0.51; Ga 0.41 2.19 1.31; Zn 0.27 -1.34 -2.27; O 1.52 0.98 2.04; In -0.41 -1.54 2.31; Ga -2.55 -1.30 -0.43; O -1.45 2.11 1.50; In 2.58 1.12 -1.30; O -1.77 -1.60 -2.17", "imaginary_wavenumber_cm⁻¹": 61}, "end": {"it_is": "a triplet O₂ molecule", "bonds": ["O–O at 1.210 Å"], "its_anions": [{"atom": "O", "its_metals_(and_how_many_O_each_has)": "none", "Bader_charge_e": -0.04, "spin": 0.92}, {"atom": "O", "its_metals_(and_how_many_O_each_has)": "Zn at 2.21 Å (4 O)", "Bader_charge_e": -0.11, "spin": 0.82}]}, "end_over_the_start_eV": {"r²SCAN": 0.24, "HSE06": 0.17, "DD-PBE0": 0.16, "HISS": 0.07}, "barrier_eV": {"r²SCAN": 1.65, "HSE06": 1.64, "DD-PBE0": 1.62, "HISS": 1.54, "HSE06, relaxed": 1.64}, "barrier's_range_across_methods": {"eV": 0.11, "percent_of_their_mean": 7}, "zero-point_change_eV": 0.04, "rates": {"100 °C": {"prefactor_THz": 2.5, "log10_of_the_rate_per_second": {"r²SCAN": -9.8, "HSE06": -9.7, "DD-PBE0": -9.5, "HISS": -8.4, "HSE06, relaxed": -9.7}, "range_in_decades": 1.5}, "250 °C": {"prefactor_THz": 3.2, "log10_of_the_rate_per_second": {"r²SCAN": -3.3, "HSE06": -3.3, "DD-PBE0": -3.1, "HISS": -2.3, "HSE06, relaxed": -3.3}, "range_in_decades": 1.0}, "400 °C": {"prefactor_THz": 3.6, "log10_of_the_rate_per_second": {"r²SCAN": 0.2, "HSE06": 0.3, "DD-PBE0": 0.4, "HISS": 1.0, "HSE06, relaxed": 0.3}, "range_in_decades": 0.8}}, "notes": ["At the end, relaxing in HSE06 led to another structure, with a move of 0.5 Å, so that has no value."]}], "notes": ["In r²SCAN, HSE06, DD-PBE0, HISS and relaxed HSE06, another charge's lowest form lies under the top of every hop that was found, so it may sooner change its charge in a film that has free electrons. Doing so in place may take more."]}], "note_on_the_runs": "A run of rough relaxations has up to four, with the time of all and the steps of the longest.", "run_times": ["rough r²SCAN relaxations of a search, in our DFT code, 3 runs (176 atoms): 828 to 2,668 s each on 8 vCPUs (AMD EPYC, Intel Xeon).", "rough r²SCAN bands, with their saddles and descents, in our DFT code, 9 runs (176 atoms): 297 to 9,503 s each on 8 vCPUs (AMD EPYC, AMD EPYC 9755, Intel Xeon, Intel Xeon 6975P-C).", "r²SCAN saddle search and single point, in our DFT code (176 atoms): 759 s on 16 vCPUs (AMD EPYC).", "single points in HSE06, DD-PBE0, HISS, with the search for lower states, in our DFT code, 2 runs (176 atoms): 307 to 360 s each on one H100.", "HSE06 saddle search and single point, in our DFT code (176 atoms): 105 s on one H100.", "r²SCAN relaxation and single point, in our DFT code (176 atoms): 486 s on 16 vCPUs (AMD EPYC).", "HSE06 relaxation and single point, in our DFT code (176 atoms): 79 s on one H100.", "the whole cell's rough r²SCAN force constants, by finite differences, in our DFT code, 2 runs (176 atoms): 349 to 366 s each on one H100."]}